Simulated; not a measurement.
{"material": "amorphous Si₅₂La₄₃Ti₅ oxynitride with 38% N", "family": "silicate, aluminate and oxynitride glasses", "design": {"Al": 0, "Mg": 0, "Sr": 0, "La": 43, "Y": 0, "Sc": 0, "Ta": 0, "Ti": 5, "nitrogen": 38}, "nominal_atomic_percent": {"Si": 20.8, "La": 17.2, "Ti": 2.0, "O": 37.2, "N": 22.8}, "method": "One small cell of this glass, which a learned potential quenched from the melt. r²SCAN in the DFT code relaxed the atoms without spin, in a cell whose volume the potential had set, and HSE06 was run on the result. A gap lies between a cell's highest filled and lowest empty levels at Γ, so tail and defect states count. The formation energy is from the elements' crystals and O₂ and N₂ molecules, with no correction. The quench is many orders of magnitude faster than any real melt's, and the glass has no hydrogen or pores, so a deposited film may be denser or lighter. This composition may crystallise, unmix or lose nitrogen when it is really melted.", "check_against_measurements": "None of these values has been checked against measurements.", "atoms_in_the_cell": {"La": 14, "N": 18, "O": 30, "Si": 17, "Ti": 1}, "shows_crystalline_order": false, "formation_energy_ev_per_atom": -2.553, "r2scan_gap_ev": 2.671, "hse06_gap_ev": 3.686, "relaxation": {"converged": true, "steps": 9, "energy_change_ev": -0.194, "largest_force_left_ev_per_angstrom": 0.067}, "structure_from_the_learned_potential": {"cubic_cell_side_angstrom": 10.459, "positions_angstrom": {"La": [[6.148, 8.531, 4.252], [5.764, 5.674, 9.388], [2.342, 8.555, 2.381], [1.436, 5.884, 9.577], [8.066, 5.728, 2.419], [0.936, 9.442, 8.154], [2.688, 1.215, 0.212], [7.925, 1.459, 2.939], [2.336, 1.899, 5.245], [1.39, 4.833, 2.785], [6.289, 9.195, 0.525], [7.734, 8.427, 7.593], [5.597, 1.107, 7.176], [3.134, 6.25, 6.327]], "N": [[8.076, 4.204, 6.335], [9.621, 0.214, 1.793], [8.19, 1.959, 0.435], [4.369, 3.144, 9.838], [4.216, 5.381, 1.008], [8.535, 9.683, 9.855], [5.21, 2.406, 1.595], [9.367, 3.436, 8.879], [8.11, 1.52, 7.073], [10.208, 5.162, 4.736], [0.329, 8.891, 3.528], [2.605, 7.697, 8.514], [4.823, 2.154, 4.405], [9.878, 9.942, 6.156], [8.932, 7.905, 1.613], [2.949, 4.249, 4.607], [0.297, 1.025, 9.783], [1.77, 3.244, 9.1]], "O": [[3.182, 0.703, 2.657], [8.105, 9.522, 3.62], [7.685, 7.246, 9.803], [8.219, 3.677, 3.642], [9.77, 2.247, 5.032], [5.754, 0.071, 2.757], [3.585, 9.185, 0.386], [3.915, 7.063, 3.466], [6.114, 9.514, 6.25], [6.413, 6.37, 7.212], [0.979, 7.621, 5.727], [7.15, 6.355, 4.691], [10.34, 7.705, 9.547], [5.86, 0.7, 9.629], [3.238, 10.301, 8.588], [6.639, 3.213, 8.473], [3.602, 2.483, 7.196], [6.038, 7.099, 2.038], [7.314, 4.352, 0.308], [5.357, 4.787, 3.265], [1.037, 5.589, 7.14], [5.415, 4.543, 5.773], [1.98, 10.012, 5.454], [0.441, 1.758, 7.215], [1.54, 6.638, 1.479], [9.817, 4.312, 1.076], [2.616, 3.244, 1.534], [3.605, 5.034, 8.2], [9.169, 6.962, 6.724], [5.253, 8.313, 9.088]], "Si": [[9.568, 1.139, 6.346], [9.0, 8.087, 10.396], [8.091, 3.109, 7.699], [8.77, 3.563, 0.074], [9.307, 0.575, 0.169], [6.841, 5.393, 5.978], [4.109, 3.686, 1.017], [3.32, 3.444, 8.493], [4.606, 3.882, 4.469], [4.683, 1.349, 2.888], [9.127, 3.867, 4.991], [10.444, 6.254, 6.073], [9.408, 9.208, 2.623], [0.591, 9.178, 5.138], [4.781, 6.094, 2.428], [3.681, 8.802, 9.191], [0.352, 2.427, 8.778]], "Ti": [[6.21, 2.325, 10.283]]}}, "structure_relaxed_by_dft": {"cubic_cell_side_angstrom": 10.459, "positions_angstrom": {"La": [[6.101, 8.527, 4.282], [5.806, 5.709, 9.408], [2.384, 8.597, 2.415], [1.496, 5.92, 9.602], [8.081, 5.73, 2.409], [0.989, 9.439, 8.125], [2.627, 1.22, 0.229], [7.882, 1.431, 3.008], [2.339, 1.95, 5.232], [1.379, 4.877, 2.754], [6.388, 9.179, 0.594], [7.8, 8.477, 7.542], [5.504, 1.048, 7.316], [3.149, 6.212, 6.298]], "N": [[8.041, 4.178, 6.32], [9.514, 0.207, 1.81], [8.181, 1.97, 0.413], [4.332, 3.099, 9.835], [4.202, 5.373, 0.996], [8.57, 9.672, 9.826], [5.201, 2.426, 1.616], [9.339, 3.407, 8.864], [8.088, 1.478, 7.084], [10.173, 5.175, 4.72], [0.315, 8.888, 3.498], [2.653, 7.747, 8.5], [4.809, 2.174, 4.401], [9.859, 9.92, 6.124], [8.947, 7.885, 1.562], [2.95, 4.275, 4.619], [0.292, 1.038, 9.81], [1.749, 3.254, 9.097]], "O": [[3.157, 0.718, 2.699], [8.064, 9.436, 3.605], [7.729, 7.228, 9.756], [8.241, 3.671, 3.607], [9.751, 2.251, 5.052], [5.719, 0.068, 2.759], [3.5, 9.209, 0.389], [3.948, 7.058, 3.46], [6.048, 9.52, 6.278], [6.403, 6.385, 7.214], [0.987, 7.608, 5.689], [7.144, 6.355, 4.692], [10.389, 7.714, 9.514], [5.926, 0.702, 9.733], [3.375, 10.334, 8.576], [6.609, 3.207, 8.48], [3.591, 2.494, 7.191], [6.05, 7.072, 1.999], [7.343, 4.392, 0.317], [5.367, 4.771, 3.25], [1.054, 5.553, 7.105], [5.39, 4.592, 5.761], [1.987, 9.992, 5.41], [0.426, 1.717, 7.225], [1.585, 6.682, 1.488], [9.849, 4.341, 1.033], [2.602, 3.244, 1.553], [3.625, 5.032, 8.212], [9.19, 6.944, 6.738], [5.296, 8.337, 9.179]], "Si": [[9.548, 1.116, 6.35], [9.037, 8.076, 10.345], [8.05, 3.079, 7.689], [8.777, 3.576, 0.069], [9.288, 0.581, 0.165], [6.83, 5.404, 5.985], [4.084, 3.677, 0.995], [3.302, 3.448, 8.493], [4.608, 3.896, 4.467], [4.662, 1.355, 2.893], [9.108, 3.875, 4.978], [10.458, 6.245, 6.066], [9.381, 9.165, 2.609], [0.588, 9.172, 5.109], [4.795, 6.074, 2.412], [3.723, 8.828, 9.22], [0.341, 2.421, 8.768]], "Ti": [[6.223, 2.325, 10.348]]}}, "run_times": ["a learned potential's quench at 7 K/ps in LAMMPS, 4 melts to a run, 4 runs (400 atoms): 3,237 to 3,742 s each on 4 vCPUs (AMD EPYC).", "a learned potential's quench of 6 small cells in LAMMPS (80 atoms): 236 s on 4 vCPUs (AMD EPYC).", "r²SCAN relaxation, 6 runs (80 atoms): 50 to 108 s each on 16 vCPUs (AMD EPYC, Intel Xeon).", "r²SCAN single point, 6 runs (80 atoms): 6 to 16 s each on 16 vCPUs (AMD EPYC, Intel Xeon).", "HSE06 single point, 6 runs (80 atoms): 25 to 45 s each on 16 vCPUs (Intel Xeon)."]}